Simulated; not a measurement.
{"series": "Adsorption of the compounds SiX4 on amorphous InGaZnO₄ with 6.9 OH per nm², beyond DFT", "what_changes": "the ligands", "about": "These values are gathered from the members' own records, and the series may have further members that aren't given here. A pair of members is compared in the methods that have both. The methods disagree on it if two put it in opposite orders, each by more than any stated margin, and it's otherwise too close to tell if one is within that margin. Signs are counted likewise. A percentage is null where the mean size is within the margin. Agreement between methods doesn't show that they're right.", "quantities": [{"quantity": "adsorption energy, in eV", "methods_and_checks": ["Plane-wave PAW DFT, with one adsorbate in a periodic slab's cell. A learned potential proposed the poses, r²SCAN+rVV10 relaxed the best, and the other functionals took its lowest structure, which they relaxed again on metals and left as it was elsewhere, so another form may be lower in them. Each value is for the lowest structure found in which the adsorbate stays whole, counted from the clean slab and the free adsorbate, and is negative for binding. A member that reacted in every start, or in effect in its lowest structure, is missing. Reactions weren't searched for and no barrier was calculated, so a member with no remark on a lower product may be only metastable too. Members can also differ in their cell, as each one's coverage shows, and unlike surfaces in their slab's thickness and in how fully they're ended. The methods beyond DFT are single points on r²SCAN+rVV10's structures. The RPA takes the whole slab and PBEsol's orbitals, and rSE adds renormalised single excitations. A CCSD(T)-corrected value is RPA+rSE's on the slab, or failing that r²SCAN+rVV10's, plus CCSD(T)'s difference from it on a capped cluster."], "members": [{"member": "SiH4", "note": "0.9 per nm²; no bond to the surface; counted from a metastable form of the clean slab; in r²SCAN+rVV10 its class is unchecked against measurements; in RPA+rSE its class is unchecked against measurements", "RPA+rSE": -0.36, "RPA": -0.24, "r²SCAN+rVV10": -0.37, "rev-vdW-DF2": -0.31, "RPBE-D3": -0.33, "HSE06-D3": -0.42, "ωB97M-V": -0.4}, {"member": "SiCl4", "note": "0.9 per nm²; Si bonded to the surface's O at 1.77 Å, hydrogen-bonded, reaching below the outermost atoms; counted from a metastable form of the clean slab; the search also met a lower product of a reaction, at -2.56 eV in r²SCAN+rVV10; in r²SCAN+rVV10 its class is unchecked against measurements; in RPA+rSE its class is unchecked against measurements", "RPA+rSE": -1.18, "RPA": -0.76, "r²SCAN+rVV10": -1.26, "rev-vdW-DF2": -0.86, "RPBE-D3": -0.68, "HSE06-D3": -1.27, "ωB97M-V": -1.36}], "agreement": {"margin": 0.05, "all methods": {"on_each_member's_sign": {"agree": 2, "disagree": 0}, "on_each_pair's_order": {"agree": 1, "disagree": 0}}, "RPA against RPA+rSE": {"on_each_member's_sign": {"agree": 2, "disagree": 0}, "on_each_pair's_order": {"agree": 1, "disagree": 0}, "mean_difference": 0.27, "mean_absolute_difference_as_percent_of_the_mean_size": 35.1, "mean_absolute_difference_in_changes_between_members_as_percent_of_their_mean_size": 36.6}, "r²SCAN+rVV10 against RPA+rSE": {"on_each_member's_sign": {"agree": 2, "disagree": 0}, "on_each_pair's_order": {"agree": 1, "disagree": 0}, "mean_difference": -0.045, "mean_absolute_difference_as_percent_of_the_mean_size": 5.8, "mean_absolute_difference_in_changes_between_members_as_percent_of_their_mean_size": 8.5}, "rev-vdW-DF2 against RPA+rSE": {"on_each_member's_sign": {"agree": 2, "disagree": 0}, "on_each_pair's_order": {"agree": 1, "disagree": 0}, "mean_difference": 0.185, "mean_absolute_difference_as_percent_of_the_mean_size": 24.0, "mean_absolute_difference_in_changes_between_members_as_percent_of_their_mean_size": 32.9}, "RPBE-D3 against RPA+rSE": {"on_each_member's_sign": {"agree": 2, "disagree": 0}, "on_each_pair's_order": {"agree": 1, "disagree": 0}, "mean_difference": 0.265, "mean_absolute_difference_as_percent_of_the_mean_size": 34.4, "mean_absolute_difference_in_changes_between_members_as_percent_of_their_mean_size": 57.3}, "HSE06-D3 against RPA+rSE": {"on_each_member's_sign": {"agree": 2, "disagree": 0}, "on_each_pair's_order": {"agree": 1, "disagree": 0}, "mean_difference": -0.075, "mean_absolute_difference_as_percent_of_the_mean_size": 9.7, "mean_absolute_difference_in_changes_between_members_as_percent_of_their_mean_size": 3.7}, "ωB97M-V against RPA+rSE": {"on_each_member's_sign": {"agree": 2, "disagree": 0}, "on_each_pair's_order": {"agree": 1, "disagree": 0}, "mean_difference": -0.11, "mean_absolute_difference_as_percent_of_the_mean_size": 14.3, "mean_absolute_difference_in_changes_between_members_as_percent_of_their_mean_size": 17.1}}}]}